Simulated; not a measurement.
{"series": "Adsorption of Hf(NMe2)4 on monoclinic HfO₂(001), beyond DFT", "what_changes": "how the surface is ended", "about": "These values are gathered from the members' own records, and the series may have further members that aren't given here. A pair of members is compared in the methods that have both. The methods disagree on it if two put it in opposite orders, each by more than any stated margin, and it's otherwise too close to tell if one is within that margin. Signs are counted likewise. A percentage is null where the mean size is within the margin. Agreement between methods doesn't show that they're right.", "quantities": [{"quantity": "adsorption energy, in eV", "methods_and_checks": ["Plane-wave PAW DFT, with one adsorbate in a periodic slab's cell. A learned potential proposed the poses, r²SCAN+rVV10 relaxed the best, and the other functionals took its lowest structure, which they relaxed again on metals and left as it was elsewhere, so another form may be lower in them. Each value is for the lowest structure found in which the adsorbate stays whole, counted from the clean slab and the free adsorbate, and is negative for binding. A member that reacted in every start, or in effect in its lowest structure, is missing. Reactions weren't searched for and no barrier was calculated, so a member with no remark on a lower product may be only metastable too. Members can also differ in their cell, as each one's coverage shows, and unlike surfaces in their slab's thickness and in how fully they're ended. The methods beyond DFT are single points on r²SCAN+rVV10's structures. The RPA takes the whole slab and PBEsol's orbitals, and rSE adds renormalised single excitations. A CCSD(T)-corrected value is RPA+rSE's on the slab, or failing that r²SCAN+rVV10's, plus CCSD(T)'s difference from it on a capped cluster."], "members": [{"member": "bare monoclinic HfO₂(001)", "note": "0.9 per nm²; N bonded to the surface's Hf at 2.15 Å, with 1 Hf–N bond much stretched; counted from another form of the clean slab, 0.36 eV below its first in r²SCAN+rVV10; in r²SCAN+rVV10 its class is unchecked against measurements; its own record has a doubt; in RPA+rSE its class is unchecked against measurements", "RPA+rSE": -5.36, "RPA": -4.91, "r²SCAN+rVV10": -5.08, "rev-vdW-DF2": -4.35, "RPBE-D3": -4.27, "HSE06-D3": -5.2, "ωB97M-V": -5.52}, {"member": "fluorinated monoclinic HfO₂(001), with 7.6 bridging F per nm²", "note": "0.9 per nm²; Hf bonded to the surface's O at 2.16 Å; counted from a metastable form of the clean slab; in r²SCAN+rVV10 its class is unchecked against measurements; in RPA+rSE its class is unchecked against measurements", "RPA+rSE": -3.78, "RPA": -3.33, "r²SCAN+rVV10": -3.54, "rev-vdW-DF2": -2.82, "RPBE-D3": -2.67, "HSE06-D3": -3.55, "ωB97M-V": -3.87}, {"member": "aminated monoclinic HfO₂(001), with 3.8 bridging NH₂ and 3.8 bridging OH per nm²", "note": "0.9 per nm²; Hf bonded to the surface's O at 2.12 Å; counted from a metastable form of the clean slab; the search also met a lower product of a reaction, at -2.02 eV in r²SCAN+rVV10; in r²SCAN+rVV10 its class is unchecked against measurements; in RPA+rSE its class is unchecked against measurements", "RPA+rSE": -1.73, "RPA": -1.16, "r²SCAN+rVV10": -1.55, "rev-vdW-DF2": -0.96, "RPBE-D3": -1.14, "HSE06-D3": -1.67, "ωB97M-V": -1.86}, {"member": "hydroxylated monoclinic HfO₂(001), with 7.6 bridging OH per nm²", "note": "0.9 per nm²; Hf bonded to the surface's O at 2.17 Å; the search also met a lower product of a reaction, at -2.95 eV in r²SCAN+rVV10; in r²SCAN+rVV10 its class is unchecked against measurements; in RPA+rSE its class is unchecked against measurements", "RPA+rSE": -2.72, "RPA": -2.12, "r²SCAN+rVV10": -2.41, "rev-vdW-DF2": -1.74, "RPBE-D3": -1.65, "HSE06-D3": -2.5, "ωB97M-V": -2.74}], "agreement": {"margin": 0.05, "all methods": {"on_each_member's_sign": {"agree": 4, "disagree": 0}, "on_each_pair's_order": {"agree": 6, "disagree": 0}}, "RPA against RPA+rSE": {"on_each_member's_sign": {"agree": 4, "disagree": 0}, "on_each_pair's_order": {"agree": 6, "disagree": 0}, "mean_difference": 0.518, "mean_absolute_difference_as_percent_of_the_mean_size": 15.2, "mean_absolute_difference_in_changes_between_members_as_percent_of_their_mean_size": 4.8}, "r²SCAN+rVV10 against RPA+rSE": {"on_each_member's_sign": {"agree": 4, "disagree": 0}, "on_each_pair's_order": {"agree": 6, "disagree": 0}, "mean_difference": 0.253, "mean_absolute_difference_as_percent_of_the_mean_size": 7.4, "mean_absolute_difference_in_changes_between_members_as_percent_of_their_mean_size": 3.6}, "rev-vdW-DF2 against RPA+rSE": {"on_each_member's_sign": {"agree": 4, "disagree": 0}, "on_each_pair's_order": {"agree": 6, "disagree": 0}, "mean_difference": 0.93, "mean_absolute_difference_as_percent_of_the_mean_size": 27.4, "mean_absolute_difference_in_changes_between_members_as_percent_of_their_mean_size": 6.2}, "RPBE-D3 against RPA+rSE": {"on_each_member's_sign": {"agree": 4, "disagree": 0}, "on_each_pair's_order": {"agree": 6, "disagree": 0}, "mean_difference": 0.965, "mean_absolute_difference_as_percent_of_the_mean_size": 28.4, "mean_absolute_difference_in_changes_between_members_as_percent_of_their_mean_size": 13.2}, "HSE06-D3 against RPA+rSE": {"on_each_member's_sign": {"agree": 4, "disagree": 0}, "on_each_pair's_order": {"agree": 6, "disagree": 0}, "mean_difference": 0.168, "mean_absolute_difference_as_percent_of_the_mean_size": 4.9, "mean_absolute_difference_in_changes_between_members_as_percent_of_their_mean_size": 4.8}, "ωB97M-V against RPA+rSE": {"on_each_member's_sign": {"agree": 4, "disagree": 0}, "on_each_pair's_order": {"agree": 6, "disagree": 0}, "mean_difference": -0.1, "mean_absolute_difference_as_percent_of_the_mean_size": 2.9, "mean_absolute_difference_in_changes_between_members_as_percent_of_their_mean_size": 3.8}}}]}